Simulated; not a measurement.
{"material": "R-3m YOF(0001) on Cmc2₁ Si₂N₂O(010)", "family": "junctions of semiconductors and insulators", "design": {"substrate": "Si2N2O", "film": "YOF", "fit": 1}, "method": "One abrupt interface between two stoichiometric slabs in vacuum, at 0 K, with the film strained to the substrate. Indices are on the axes of each space group's standard setting. Each crystal was relaxed beforehand in r²SCAN+rVV10 in VASP. The learned potential PET-MAD ranked its faces and endings, and with D3 chose the arrangement, and but for magnetic metals and some other magnets set the film's thinning and inner displacements and each slab's far face, which DFT holds as they are. r²SCAN+rVV10 in our DFT code (PAW, 480 eV, dipole correction) relaxed up to 6 Å on each side of the interface, and the same atoms of each slab alone, for up to three pairs of endings. The values are those of the pair with the highest work of separation less the cost of its two cuts, which is the potential's less what the bare slabs gain in DFT. Band edges are those of the unstrained bulk crystals in HSE06, plus any spin–orbit shift from r²SCAN in VASP, lined up by the atoms' potentials in each slab's middle, and followed to the interface along any field there.", "check_against_measurements": {"summary": "The valence offsets were compared with published measurements on 103 pairs, whatever face was measured, and the conduction offsets on 40, many of them derived from measured gaps. They were 0.91 and 0.93 eV off (root mean square). Half of the valence offsets were within 0.38 eV, but 19 missed by over 1 eV, and the worst by 3.9 eV. Sorted afterwards, those with a face that is said to be made neutral by a partly filled plane, or with a warning of a field, did no better than predicting no change, and those with a gap of over 6 eV were about 1.2 eV off. The work and the dipole are unchecked. About a fifth of the library was added after this comparison: most of its magnets, ordered alloys and semimetals, every crystal of over 24 atoms, and those with Pr, Nd or a noble gas.", "properties": {"valence offset": {"bar": "missed, with a mean error in a change of 0.92 eV, against a bar of 0.35 and 1.76 for predicting no change", "least_change_taken_as_resolved": "0.95 eV"}, "conduction offset": {"bar": "missed, with a mean error in a change of 0.70 eV, against a bar of 0.35 and 1.42 for predicting no change", "least_change_taken_as_resolved": "0.95 eV"}}}, "known_limit": "Our DFT code often warns that a k-mesh, which is shifted off Γ, lacks the crystal's symmetry. For 107 bulk crystals with that warning, the HSE06 gaps were within 0.1 eV of VASP's. Its effect on the slabs is untested.", "warnings": ["Nothing tests how far the two crystals would react in time, or whether this interface could be grown. Other faces, endings or oxygen contents can give very different values."], "caution": "Some of these results are doubtful; see the notes after them.", "substrate": {"formula": "Si2N2O", "space_group": "Cmc2_1", "lattice_lengths_A": [8.874, 5.489, 4.849], "face": "(010)", "cells_in_the_ending": 1, "outer_planes_before_relaxing": "Si₂N₂, O at 0.5 Å, O at 0.9 Å, Si₂N₂ at 1.3 Å", "on_the_relaxed_bare_face": "each element's outermost atom lies at a depth of 0.0 Å for N, 0.0 Å for O and 0.4 Å for Si", "hse06_gap_eV": 6.65, "r2scan_rvv10_gap_without_spin_orbit_coupling_eV": 5.54, "spin_orbit_coupling_included": false, "bare_ionisation_energy_eV": 7.92, "bare_electron_affinity_eV": 1.26}, "film": {"formula": "YOF", "space_group": "R-3m", "lattice_lengths_A": [3.786, 3.786, 18.832], "face": "(0001)", "cells_in_the_ending": 1, "outer_planes_before_relaxing": "F, Y at 1.0 Å, O at 1.6 Å", "on_the_relaxed_bare_face": "each element's outermost atom lies at a depth of 0.0 Å for F, 1.1 Å for Y and 1.7 Å for O", "note": "The lattice lengths are the unstrained crystal's, and the bare levels the strained film's.", "hse06_gap_eV": 6.66, "r2scan_rvv10_gap_without_spin_orbit_coupling_eV": 5.47, "spin_orbit_coupling_included": true, "bare_ionisation_energy_eV": 7.58, "bare_electron_affinity_eV": 0.93}, "fit": "7 cells of YOF(0001) on 2 of Si₂N₂O(010), with [5-4-10] along [001], in 86.1 Å² and 266 atoms; the film is strained by +2.3% and −3.2% in the plane and +0.7% along its normal", "values": {"valence_offset_eV": -1.6, "conduction_offset_eV": -1.59, "work_of_separation_J_per_m2": 1.32, "shortest_distance_across_A": 1.66, "interface_dipole_eV": -1.93, "alignment": "staggered (type II), with the lower conduction edge in YOF and the higher valence edge in Si₂N₂O"}, "standard_errors": {}, "definitions": {"valence_offset_eV": "The film's valence edge less the substrate's.", "conduction_offset_eV": "The film's conduction edge less the substrate's.", "work_of_separation_J_per_m2": "The energy to part the interface into two relaxed slabs, with the film still strained.", "shortest_distance_across_A": "The shortest distance between an atom of the substrate and one of the film.", "interface_dipole_eV": "How far joining raises the film's levels against the substrate's, from where a common vacuum level puts them."}, "search": ["the learned potential PET-MAD, with D3's dispersion, relaxed 32 placings of 2 pairs of endings, and has a work of separation of 1.39 J/m² for this one", "Si₂N₂O ends, before relaxing and in one cell of its face, in Si₂N₂, O at 0.5 Å, O at 0.9 Å, Si₂N₂ at 1.3 Å", "YOF ends, before relaxing and in one cell of its face, in F, Y at 1.0 Å, O at 1.6 Å"], "other_endings": ["in the same DFT with Si₂N₂O ending in O, Si₂N₂ at 0.4 Å, Si₂N₂ at 1.9 Å, O at 2.3 Å, which ranks 0.14 J/m² behind: valence offset −1.89 eV, conduction offset −1.88 eV, dipole −1.71 eV and work of separation 1.39 J/m², with a bare ionisation energy of 7.41 eV for Si₂N₂O and F–Si nearest across (its joined cell's furthest atom, of F, moved 1.42 Å; less sure, for a rearranged joined cell)"], "bonding": "shortest distance across 1.66 Å (F–Si, the film's atom first); contacts within 1.17 times their covalent radii and 0.7 Å of both atoms' shortest: F–Si 4.6 per nm² at 1.66–1.76 Å, Y–N 4.6 per nm² at 2.43–2.81 Å, Y–O 1.2 per nm² at 2.73 Å", "structure": {"cell_A": [[-9.698, 0.0, 0.0], [-4.849, -8.874, 0.0], [0.0, 0.0, 50.4]], "symbols": "N N Si Si O O Si Si N N N N Si Si O O Si Si N N N N Si Si O O Si Si N N N N Si Si O O Si Si N N N N Si Si O O Si Si N N N N Si Si O O Si Si N N N N Si Si O O Si Si N N N N Si Si O O Si Si N N N N Si Si O O Si Si N N N N Si Si O O Si Si N N N N Si Si O O Si Si N N N N Si Si O O Si Si N N N N Si Si O O Si Si N N N N Si Si O O Si Si N N F Y O O Y F F Y O O Y F F Y O O Y F F Y O O Y F F Y O O Y F F Y O O Y F F Y O O Y F F Y O O Y F F Y O O Y F F Y O O Y F F Y O O Y F F Y O O Y F F Y O O Y F F Y O O Y F F Y O O Y F F Y O O Y F F Y O O Y F F Y O O Y F F Y O O Y F F Y O O Y F F Y O O Y F", "substrate_atoms": 140, "positions_from_the_learned_potential_A": [[-6.55, -2.57, 6.64], [-6.55, -6.3, 6.65], [-5.05, -2.98, 7.0], [-5.05, -5.89, 7.0], [-9.28, -4.44, 6.63], [-7.17, -8.87, 7.54], [-7.26, -1.6, 7.81], [-7.26, -7.27, 7.81], [-8.93, -2.06, 8.03], [-8.93, -6.82, 8.03], [-6.53, -6.98, 9.4], [-6.53, -1.9, 9.4], [-4.85, -7.3, 9.52], [-4.85, -1.57, 9.52], [-4.54, -0.0, 9.76], [-7.03, -4.44, 10.27], [-7.27, -6.02, 10.61], [-7.27, -2.86, 10.61], [-8.95, -6.38, 10.77], [-8.95, -2.49, 10.77], [-6.52, -2.51, 12.13], [-6.52, -6.37, 12.13], [-4.85, -2.87, 12.27], [-4.85, -6.0, 12.27], [-9.44, -4.44, 12.61], [-2.17, 0.0, 13.02], [-7.27, -1.57, 13.36], [-7.27, -7.31, 13.36], [-8.95, -1.93, 13.51], [-8.95, -6.94, 13.51], [-6.52, -6.94, 14.87], [-6.52, -1.93, 14.87], [-4.85, -7.31, 15.02], [-4.85, -1.57, 15.02], [-4.59, 0.0, 15.36], [-7.02, -4.44, 15.76], [-7.27, -6.0, 16.1], [-7.27, -2.87, 16.1], [-8.95, -6.37, 16.25], [-8.95, -2.51, 16.25], [-6.52, -2.51, 17.62], [-6.52, -6.37, 17.62], [-4.85, -2.87, 17.76], [-4.85, -6.0, 17.76], [-9.44, -4.44, 18.1], [-2.17, 0.0, 18.51], [-7.27, -1.57, 18.85], [-7.27, -7.31, 18.85], [-8.95, -1.93, 19.0], [-8.95, -6.94, 19.0], [-6.51, -6.9, 20.33], [-6.53, -1.94, 20.35], [-4.85, -7.31, 20.52], [-4.85, -1.56, 20.51], [-9.48, -0.02, 20.83], [-6.99, -4.42, 21.39], [-7.26, -6.01, 21.6], [-7.28, -2.83, 21.62], [-8.94, -6.32, 21.71], [-8.97, -2.55, 21.72], [-6.56, -2.25, 23.09], [-6.48, -6.56, 23.04], [-4.9, -2.78, 23.3], [-4.86, -6.0, 23.27], [-9.47, -4.46, 23.64], [-11.94, -8.72, 24.54], [-7.5, -1.43, 24.27], [-7.32, -7.49, 24.18], [-9.08, -1.83, 24.47], [-8.87, -7.07, 24.43], [-1.7, -2.57, 6.64], [-11.4, -6.3, 6.65], [-9.9, -2.98, 7.0], [-9.9, -5.89, 7.0], [-4.43, -4.44, 6.63], [-12.02, -8.87, 7.54], [-2.41, -1.6, 7.81], [-12.11, -7.27, 7.81], [-4.08, -2.06, 8.03], [-4.08, -6.82, 8.03], [-11.38, -6.98, 9.4], [-1.68, -1.9, 9.4], [-9.7, -7.3, 9.52], [-9.7, -1.57, 9.52], [-9.39, -0.0, 9.76], [-11.88, -4.44, 10.27], [-12.12, -6.02, 10.61], [-2.42, -2.86, 10.61], [-4.1, -6.38, 10.77], [-4.1, -2.49, 10.77], [-1.68, -2.51, 12.13], [-11.37, -6.37, 12.13], [-9.7, -2.87, 12.27], [-9.7, -6.0, 12.27], [-4.59, -4.44, 12.61], [-7.02, 0.0, 13.02], [-2.43, -1.57, 13.36], [-12.12, -7.31, 13.36], [-4.1, -1.93, 13.51], [-4.1, -6.94, 13.51], [-11.37, -6.94, 14.87], [-1.68, -1.93, 14.87], [-9.7, -7.31, 15.02], [-9.7, -1.57, 15.02], [-9.44, 0.0, 15.36], [-11.87, -4.44, 15.76], [-12.12, -6.0, 16.1], [-2.43, -2.87, 16.1], [-4.1, -6.37, 16.25], [-4.1, -2.51, 16.25], [-1.68, -2.51, 17.62], [-11.37, -6.37, 17.62], [-9.7, -2.87, 17.76], [-9.7, -6.0, 17.76], [-4.59, -4.44, 18.1], [-7.02, 0.0, 18.51], [-2.43, -1.57, 18.85], [-12.12, -7.31, 18.85], [-4.1, -1.93, 19.0], [-4.1, -6.94, 19.0], [-11.37, -6.95, 20.35], [-1.69, -1.96, 20.35], [-9.69, -7.29, 20.52], [-9.71, -1.6, 20.52], [-9.45, -8.86, 20.83], [-11.94, -4.47, 21.2], [-12.11, -6.03, 21.6], [-2.46, -2.91, 21.57], [-4.07, -6.42, 21.77], [-4.11, -2.46, 21.75], [-1.68, -2.61, 23.06], [-11.32, -6.41, 23.1], [-9.69, -2.87, 23.29], [-9.61, -6.08, 23.31], [-4.92, -4.39, 23.39], [-2.06, -0.19, 24.22], [-2.51, -1.74, 24.24], [-12.24, -7.12, 24.34], [-4.07, -2.1, 24.57], [-4.08, -6.62, 24.61], [-7.84, -7.44, 43.77], [-8.56, -5.3, 42.69], [-9.91, -7.01, 42.11], [-8.59, -5.29, 40.42], [-9.25, -3.19, 39.86], [-7.88, -7.4, 38.78], [-6.52, -5.7, 37.43], [-7.9, -7.39, 36.37], [-8.57, -5.29, 35.81], [-7.91, -7.39, 34.09], [-8.58, -5.29, 33.53], [-9.96, -6.98, 32.46], [-8.64, -5.28, 31.1], [-9.33, -3.07, 30.07], [-7.97, -7.41, 29.48], [-6.55, -5.75, 27.83], [-8.1, -7.33, 27.24], [-8.61, -5.17, 26.36], [-7.14, -3.64, 43.77], [-7.87, -1.5, 42.69], [-9.22, -3.21, 42.11], [-7.9, -1.48, 40.42], [-13.41, -8.26, 39.86], [-7.19, -3.6, 38.78], [-5.83, -1.9, 37.43], [-7.21, -3.59, 36.37], [-7.88, -1.49, 35.81], [-7.22, -3.58, 34.09], [-7.89, -1.48, 33.53], [-9.27, -3.18, 32.46], [-7.95, -1.46, 31.09], [-13.5, -8.17, 30.04], [-7.26, -3.63, 29.52], [-5.96, -1.88, 27.91], [-7.23, -3.68, 27.32], [-6.83, -1.94, 25.7], [-4.37, -6.18, 43.77], [-5.1, -4.03, 42.69], [-6.45, -5.74, 42.11], [-5.13, -4.02, 40.42], [-5.79, -1.92, 39.86], [-4.42, -6.13, 38.78], [-3.06, -4.43, 37.43], [-4.44, -6.12, 36.37], [-5.11, -4.02, 35.81], [-4.45, -6.12, 34.09], [-5.12, -4.02, 33.53], [-6.5, -5.71, 32.46], [-5.15, -4.0, 31.06], [-5.85, -1.89, 30.1], [-4.39, -6.12, 29.38], [-3.05, -4.39, 27.55], [-4.52, -6.04, 27.01], [-5.31, -4.03, 26.25], [-3.68, -2.37, 43.77], [-4.41, -0.23, 42.69], [-5.76, -1.94, 42.11], [-4.43, -0.22, 40.42], [-9.95, -6.99, 39.86], [-3.72, -2.33, 38.78], [-2.37, -0.63, 37.43], [-3.75, -2.32, 36.37], [-4.42, -0.22, 35.81], [-3.76, -2.31, 34.09], [-4.42, -0.22, 33.53], [-5.8, -1.91, 32.46], [-4.48, -0.21, 31.07], [-10.04, -6.93, 30.12], [-3.75, -2.32, 29.39], [-2.34, -0.55, 27.64], [-3.95, -2.28, 27.05], [-4.54, -0.15, 26.43], [-10.61, -4.91, 43.77], [-1.64, -2.77, 42.69], [-2.99, -4.48, 42.11], [-1.66, -2.75, 40.42], [-2.33, -0.65, 39.86], [-10.65, -4.87, 38.78], [-9.29, -3.16, 37.43], [-10.67, -4.85, 36.37], [-1.64, -2.76, 35.81], [-10.68, -4.85, 34.09], [-1.65, -2.75, 33.53], [-3.03, -4.44, 32.46], [-1.7, -2.69, 31.06], [-2.39, -0.62, 29.96], [-10.68, -4.77, 29.47], [-9.37, -3.01, 27.69], [-10.63, -4.82, 27.27], [-1.79, -2.35, 25.7], [-9.92, -1.11, 43.77], [-5.79, -7.84, 42.69], [-2.3, -0.67, 42.11], [-5.82, -7.82, 40.42], [-6.48, -5.73, 39.86], [-9.96, -1.06, 38.78], [-13.45, -8.23, 37.43], [-9.98, -1.05, 36.37], [-5.8, -7.83, 35.81], [-9.99, -1.05, 34.09], [-5.81, -7.82, 33.53], [-2.34, -0.64, 32.46], [-5.86, -7.78, 31.07], [-6.54, -5.73, 30.06], [-9.96, -0.98, 29.4], [-13.52, -8.2, 27.45], [-10.02, -1.03, 27.06], [-6.47, -7.17, 25.63], [-11.3, -8.71, 43.77], [-12.03, -6.57, 42.69], [-13.38, -8.28, 42.11], [-12.05, -6.56, 40.42], [-3.02, -4.46, 39.86], [-11.34, -8.67, 38.78], [-9.99, -6.97, 37.43], [-11.37, -8.66, 36.37], [-12.03, -6.56, 35.81], [-11.38, -8.65, 34.09], [-12.04, -6.56, 33.53], [-13.42, -8.25, 32.46], [-12.1, -6.49, 31.09], [-3.1, -4.39, 29.98], [-11.43, -8.64, 29.51], [-10.16, -6.88, 27.88], [-11.35, -8.67, 27.3], [-11.49, -6.59, 25.76]], "relaxed_positions_A": [[-6.55, -2.57, 6.64], [-6.55, -6.3, 6.65], [-5.05, -2.98, 7.0], [-5.05, -5.89, 7.0], [-9.28, -4.44, 6.63], [-7.17, -8.87, 7.54], [-7.26, -1.6, 7.81], [-7.26, -7.27, 7.81], [-8.93, -2.06, 8.03], [-8.93, -6.82, 8.03], [-6.53, -6.98, 9.4], [-6.53, -1.9, 9.4], [-4.85, -7.3, 9.52], [-4.85, -1.57, 9.52], [-4.54, -0.0, 9.76], [-7.03, -4.44, 10.27], [-7.27, -6.02, 10.61], [-7.27, -2.86, 10.61], [-8.95, -6.38, 10.77], [-8.95, -2.49, 10.77], [-6.52, -2.51, 12.13], [-6.52, -6.37, 12.13], [-4.85, -2.87, 12.27], [-4.85, -6.0, 12.27], [-9.44, -4.44, 12.61], [-2.17, 0.0, 13.02], [-7.27, -1.57, 13.36], [-7.27, -7.31, 13.36], [-8.95, -1.93, 13.51], [-8.95, -6.94, 13.51], [-6.52, -6.94, 14.87], [-6.52, -1.93, 14.87], [-4.85, -7.31, 15.02], [-4.85, -1.57, 15.02], [-4.59, 0.0, 15.36], [-7.02, -4.44, 15.76], [-7.27, -6.0, 16.1], [-7.27, -2.87, 16.1], [-8.95, -6.37, 16.25], [-8.95, -2.51, 16.25], [-6.52, -2.51, 17.62], [-6.52, -6.37, 17.62], [-4.85, -2.87, 17.76], [-4.85, -6.0, 17.76], [-9.44, -4.44, 18.1], [-2.17, 0.0, 18.51], [-7.27, -1.57, 18.85], [-7.27, -7.31, 18.85], [-8.95, -1.93, 19.0], [-8.95, -6.94, 19.0], [-6.51, -6.91, 20.34], [-6.53, -1.93, 20.36], [-4.84, -7.31, 20.52], [-4.85, -1.56, 20.51], [-9.46, -0.01, 20.86], [-6.97, -4.41, 21.4], [-7.26, -6.0, 21.59], [-7.28, -2.83, 21.62], [-8.94, -6.33, 21.73], [-8.97, -2.54, 21.74], [-6.56, -2.26, 23.1], [-6.48, -6.56, 23.04], [-4.9, -2.78, 23.3], [-4.87, -5.99, 23.27], [-9.47, -4.47, 23.69], [-11.95, -8.72, 24.58], [-7.5, -1.43, 24.27], [-7.32, -7.49, 24.17], [-9.08, -1.84, 24.51], [-8.87, -7.07, 24.47], [-1.7, -2.57, 6.64], [-11.4, -6.3, 6.65], [-9.9, -2.98, 7.0], [-9.9, -5.89, 7.0], [-4.43, -4.44, 6.63], [-12.02, -8.87, 7.54], [-2.41, -1.6, 7.81], [-12.11, -7.27, 7.81], [-4.08, -2.06, 8.03], [-4.08, -6.82, 8.03], [-11.38, -6.98, 9.4], [-1.68, -1.9, 9.4], [-9.7, -7.3, 9.52], [-9.7, -1.57, 9.52], [-9.39, -0.0, 9.76], [-11.88, -4.44, 10.27], [-12.12, -6.02, 10.61], [-2.42, -2.86, 10.61], [-4.1, -6.38, 10.77], [-4.1, -2.49, 10.77], [-1.68, -2.51, 12.13], [-11.37, -6.37, 12.13], [-9.7, -2.87, 12.27], [-9.7, -6.0, 12.27], [-4.59, -4.44, 12.61], [-7.02, 0.0, 13.02], [-2.43, -1.57, 13.36], [-12.12, -7.31, 13.36], [-4.1, -1.93, 13.51], [-4.1, -6.94, 13.51], [-11.37, -6.94, 14.87], [-1.68, -1.93, 14.87], [-9.7, -7.31, 15.02], [-9.7, -1.57, 15.02], [-9.44, 0.0, 15.36], [-11.87, -4.44, 15.76], [-12.12, -6.0, 16.1], [-2.43, -2.87, 16.1], [-4.1, -6.37, 16.25], [-4.1, -2.51, 16.25], [-1.68, -2.51, 17.62], [-11.37, -6.37, 17.62], [-9.7, -2.87, 17.76], [-9.7, -6.0, 17.76], [-4.59, -4.44, 18.1], [-7.02, 0.0, 18.51], [-2.43, -1.57, 18.85], [-12.12, -7.31, 18.85], [-4.1, -1.93, 19.0], [-4.1, -6.94, 19.0], [-11.37, -6.96, 20.36], [-1.68, -1.95, 20.36], [-9.69, -7.29, 20.51], [-9.71, -1.59, 20.51], [-9.43, -8.86, 20.85], [-11.91, -4.47, 21.21], [-12.1, -6.03, 21.6], [-2.46, -2.9, 21.57], [-4.07, -6.42, 21.78], [-4.11, -2.47, 21.76], [-1.67, -2.6, 23.07], [-11.32, -6.41, 23.11], [-9.68, -2.88, 23.3], [-9.61, -6.08, 23.33], [-4.92, -4.39, 23.44], [-2.04, -0.19, 24.32], [-2.52, -1.74, 24.24], [-12.25, -7.12, 24.34], [-4.08, -2.1, 24.58], [-4.09, -6.62, 24.63], [-7.86, -7.44, 43.71], [-8.58, -5.3, 42.63], [-9.93, -7.01, 42.05], [-8.61, -5.28, 40.37], [-9.27, -3.19, 39.8], [-7.9, -7.4, 38.73], [-6.54, -5.69, 37.38], [-7.92, -7.38, 36.32], [-8.59, -5.29, 35.75], [-7.93, -7.38, 34.03], [-8.6, -5.28, 33.47], [-9.98, -6.97, 32.41], [-8.66, -5.28, 31.08], [-9.36, -3.05, 30.01], [-8.0, -7.4, 29.44], [-6.58, -5.74, 27.8], [-8.14, -7.31, 27.17], [-8.65, -5.16, 26.37], [-7.16, -3.64, 43.71], [-7.89, -1.49, 42.63], [-9.24, -3.2, 42.05], [-7.91, -1.48, 40.37], [-13.43, -8.26, 39.8], [-7.21, -3.59, 38.73], [-5.85, -1.89, 37.38], [-7.23, -3.58, 36.32], [-7.9, -1.48, 35.75], [-7.24, -3.58, 34.03], [-7.9, -1.48, 33.47], [-9.28, -3.17, 32.41], [-7.97, -1.45, 31.07], [-13.53, -8.17, 29.96], [-7.29, -3.62, 29.49], [-5.99, -1.87, 27.89], [-7.26, -3.66, 27.28], [-6.81, -1.93, 25.69], [-4.39, -6.17, 43.71], [-5.12, -4.03, 42.63], [-6.47, -5.74, 42.05], [-5.14, -4.02, 40.37], [-5.81, -1.92, 39.8], [-4.44, -6.13, 38.73], [-3.08, -4.43, 37.38], [-4.46, -6.12, 36.32], [-5.13, -4.02, 35.75], [-4.47, -6.11, 34.03], [-5.13, -4.01, 33.47], [-6.51, -5.71, 32.41], [-5.16, -4.0, 31.04], [-5.87, -1.88, 30.05], [-4.42, -6.11, 29.36], [-3.08, -4.39, 27.55], [-4.55, -6.03, 26.96], [-5.33, -4.02, 26.24], [-3.7, -2.37, 43.71], [-4.42, -0.23, 42.63], [-5.78, -1.94, 42.05], [-4.45, -0.21, 40.37], [-9.97, -6.99, 39.8], [-3.74, -2.33, 38.73], [-2.39, -0.62, 37.38], [-3.77, -2.31, 36.32], [-4.43, -0.22, 35.75], [-3.77, -2.31, 34.03], [-4.44, -0.21, 33.47], [-5.82, -1.9, 32.41], [-4.49, -0.21, 31.05], [-10.06, -6.91, 30.06], [-3.77, -2.31, 29.36], [-2.35, -0.53, 27.61], [-3.97, -2.28, 27.0], [-4.57, -0.15, 26.44], [-10.63, -4.9, 43.71], [-1.65, -2.76, 42.63], [-3.01, -4.47, 42.05], [-1.68, -2.75, 40.37], [-2.35, -0.65, 39.8], [-10.67, -4.86, 38.73], [-9.31, -3.16, 37.38], [-10.69, -4.85, 36.32], [-1.66, -2.75, 35.75], [-10.7, -4.85, 34.03], [-1.67, -2.75, 33.47], [-3.05, -4.44, 32.41], [-1.72, -2.68, 31.04], [-2.41, -0.61, 29.9], [-10.69, -4.76, 29.43], [-9.4, -2.99, 27.67], [-10.66, -4.79, 27.22], [-1.81, -2.39, 25.71], [-9.93, -1.1, 43.71], [-5.81, -7.83, 42.63], [-2.31, -0.67, 42.05], [-5.84, -7.82, 40.37], [-6.5, -5.72, 39.8], [-9.98, -1.06, 38.73], [-13.47, -8.23, 37.38], [-10.0, -1.05, 36.32], [-5.82, -7.82, 35.75], [-10.01, -1.04, 34.03], [-5.83, -7.82, 33.47], [-2.36, -0.64, 32.41], [-5.88, -7.78, 31.04], [-6.56, -5.72, 30.01], [-9.99, -0.98, 29.37], [-13.54, -8.19, 27.46], [-10.04, -1.02, 26.97], [-6.46, -7.13, 25.63], [-11.32, -8.71, 43.71], [-12.04, -6.56, 42.63], [-13.4, -8.28, 42.05], [-12.07, -6.55, 40.37], [-3.04, -4.45, 39.8], [-11.36, -8.67, 38.73], [-10.01, -6.96, 37.38], [-11.39, -8.65, 36.32], [-12.05, -6.56, 35.75], [-11.39, -8.65, 34.03], [-12.06, -6.55, 33.47], [-13.44, -8.24, 32.41], [-12.12, -6.49, 31.06], [-3.12, -4.38, 29.93], [-11.45, -8.63, 29.47], [-10.19, -6.86, 27.85], [-11.38, -8.66, 27.24], [-11.51, -6.58, 25.77]], "largest_force_eV_per_A": 0.048}, "notes_on_the_results": {"warnings": ["The joined cell has rearranged, moving an atom of F in YOF by 1.2 Å, and another search could end elsewhere."]}, "run_times": ["structure search with the learned potential PET-MAD and D3 (266 atoms): 1,285 s on 16 vCPUs (AMD EPYC).", "r²SCAN+rVV10 potentials and edges of a bulk crystal in our DFT code, 2 runs (6 to 10 atoms): 11 to 12 s each on 16 vCPUs (AMD EPYC).", "HSE06 band edges of a bulk crystal in our DFT code, 2 runs (6 to 10 atoms): 7 to 9 s each on 16 vCPUs (AMD EPYC).", "r²SCAN+rVV10 relaxation of a slab in our DFT code, 5 runs (126 to 266 atoms): 61 to 892 s each on 16 vCPUs (AMD EPYC, Intel Xeon).", "r²SCAN+rVV10 single point of a slab in our DFT code, 2 runs (266 atoms): 307 to 726 s each on 60 vCPUs (Intel Xeon).", "r²SCAN+rVV10 single point of a slab in our DFT code, 3 runs (126 to 140 atoms): 65 to 193 s each on 16 vCPUs (AMD EPYC)."]}